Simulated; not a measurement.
{"material": "Pnma SrH₂(100) on P4₂/mnm PbO₂(100)", "family": "junctions of semiconductors and insulators", "design": {"substrate": "PbO2", "film": "SrH2", "fit": 1}, "method": "Our DFT code. r²SCAN+rVV10 with PAW at 480 eV and a dipole correction, on two stoichiometric slabs that meet at one interface, in vacuum. A metal's slab is about 12 Å thick, and another's about 18 to 22 Å, or less in the densest crystals. The learned potential PET-MAD, with D3, thins the strained film, relaxes each slab's far face, and searches the placings of a few stored endings. It moves a magnetic metal, and some other magnets, only as a whole, and those thin as a usual metal does. For up to three pairs of endings, DFT then relaxes up to 6 Å on each side of the interface, with the rest of the film rigid, and the same atoms of each slab alone. The values are those of the pair with the highest work of separation less the cost of its two cuts, which is the potential's less what the bare slabs gain in DFT. Band edges are the unstrained bulk crystals' in HSE06, plus spin–orbit shifts from r²SCAN in VASP where an element is as heavy as Cu (in a magnet, only with Se, Br, Te or I). They are lined up by the atoms' potentials in each slab's middle, and followed to the interface along any field there. Where a metal's carriers enter r²SCAN's own bands, they are read just behind the relaxed atoms. The crystals were relaxed once beforehand in VASP's r²SCAN+rVV10, and PET-MAD ranked their faces.", "check_against_measurements": {"summary": "The valence offsets were compared with published measurements on 103 pairs, whatever face was measured, and the conduction offsets on 40, many of them derived from measured gaps. They were 0.91 and 0.93 eV off (root mean square). Half of the valence offsets were within 0.38 eV, but 19 missed by over 1 eV, and the worst by 3.9 eV. Sorted afterwards, those with a face that is said to be made neutral by a partly filled plane, or with a warning of a field, did no better than predicting no change, and those with a gap of over 6 eV were about 1.2 eV off. The work and the dipole are unchecked. About a fifth of the library was added after this comparison: most of its magnets, ordered alloys and semimetals, every crystal of over 24 atoms, and those with Pr, Nd or a noble gas.", "properties": {"valence offset": {"bar": "missed, with a mean error in a change of 0.92 eV, against a bar of 0.35 and 1.76 for predicting no change", "least_change_taken_as_resolved": "0.95 eV"}, "conduction offset": {"bar": "missed, with a mean error in a change of 0.70 eV, against a bar of 0.35 and 1.42 for predicting no change", "least_change_taken_as_resolved": "0.95 eV"}}}, "no_result": "PbO₂ has no gap in HSE06 with spin–orbit coupling.", "run_times": ["r²SCAN+rVV10 potentials and edges of a bulk crystal in our DFT code, 2 runs (6 to 12 atoms): 6 to 19 s each on 16 vCPUs (Intel Xeon).", "HSE06 band edges of a bulk crystal in our DFT code, 2 runs (6 to 12 atoms): 5 to 9 s each on 16 vCPUs (AMD EPYC).", "structure search with the learned potential PET-MAD and D3 (243 atoms): 690 s on 16 vCPUs (Intel Xeon)."]}